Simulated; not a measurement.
{"material": "amorphous Ge₃₁Si₈Se₆₁", "family": "chalcogenide glasses", "design": {"Ge": 31, "As": 0, "Sb": 0, "Si": 8, "Ga": 0, "chalcogens": {"Se": 100}}, "nominal_atomic_percent": {"Ge": 31, "Si": 8, "Se": 61.0}, "method": "One small cell of this glass, which a learned potential quenched from the melt. r²SCAN-D3 in the DFT code relaxed the atoms without spin, in a cell whose volume the potential had set, and HSE06 was run on the result. A gap lies between a cell's highest filled and lowest empty levels at Γ. The gap without tail states leaves about four orbitals per hundred atoms out of each band. The formation energy is from the elements' crystals, with no correction. The quench is many orders of magnitude faster than any real melt's, and the glass has no hydrogen or pores, so a deposited film may be denser or lighter. This composition may crystallise or unmix when it is really melted. In tests r²SCAN-D3 lowered the potential's resting cells by 20 to 75 meV/atom, so the potential's structures are approximate.", "check_against_measurements": "None of these values has been checked against measurements.", "atoms_in_the_cell": {"Ge": 25, "Se": 50, "Si": 7}, "shows_crystalline_order": false, "formation_energy_ev_per_atom": -0.238, "r2scan_gap_ev": 0.827, "r2scan_gap_without_tail_states_ev": 1.641, "hse06_gap_ev": 1.195, "hse06_gap_without_tail_states_ev": 2.126, "relaxation": {"converged": true, "steps": 24, "energy_change_ev": -3.172, "largest_force_left_ev_per_angstrom": 0.029}, "structure_from_the_learned_potential": {"cubic_cell_side_angstrom": 13.413, "positions_angstrom": {"Ge": [[7.897, 1.259, 6.279], [2.311, 3.345, 2.846], [5.252, 1.273, 3.99], [0.405, 11.48, 12.555], [7.654, 0.901, 2.861], [3.655, 7.595, 6.654], [9.968, 4.736, 10.018], [1.142, 1.751, 8.621], [11.688, 1.233, 6.506], [1.541, 0.669, 11.231], [9.281, 4.853, 6.335], [2.009, 5.537, 13.245], [6.432, 13.272, 8.745], [1.348, 5.092, 9.456], [5.615, 11.212, 2.891], [0.323, 11.938, 7.57], [8.599, 3.305, 13.239], [2.259, 13.264, 1.59], [0.533, 8.192, 6.405], [1.467, 0.84, 5.179], [10.462, 8.857, 7.744], [12.375, 7.672, 4.42], [4.44, 12.351, 11.676], [8.903, 10.506, 1.979], [0.243, 5.91, 1.623]], "Se": [[12.878, 8.84, 8.435], [3.759, 12.684, 3.504], [5.216, 6.713, 12.08], [12.935, 0.233, 12.514], [5.082, 7.714, 8.57], [7.49, 3.495, 5.541], [10.397, 2.786, 11.569], [13.056, 8.142, 2.165], [0.933, 5.058, 3.726], [2.056, 11.616, 10.76], [5.758, 0.179, 6.348], [1.746, 6.113, 6.897], [9.068, 13.413, 4.618], [11.506, 6.229, 11.077], [3.63, 4.138, 1.092], [8.225, 7.023, 6.638], [9.936, 11.284, 7.569], [0.738, 1.569, 2.329], [4.796, 0.821, 10.102], [12.828, 12.66, 5.327], [0.739, 3.68, 12.083], [3.681, 2.964, 4.793], [2.43, 13.363, 7.434], [11.65, 4.64, 1.159], [7.774, 7.224, 2.881], [9.465, 8.76, 10.02], [9.646, 12.373, 11.19], [6.669, 10.983, 9.352], [8.471, 5.669, 13.29], [12.459, 0.38, 8.789], [3.371, 0.811, 13.103], [4.797, 6.675, 4.747], [10.517, 9.272, 4.589], [8.487, 1.078, 8.587], [4.848, 9.218, 1.895], [12.284, 9.782, 11.957], [7.673, 5.307, 9.634], [6.538, 10.225, 4.869], [10.874, 4.105, 7.921], [2.482, 9.589, 6.089], [9.284, 2.403, 1.873], [1.927, 7.24, 10.595], [1.361, 11.104, 1.27], [10.689, 5.588, 4.402], [0.277, 2.757, 6.327], [6.451, 2.966, 12.314], [3.702, 4.287, 9.545], [7.047, 12.408, 1.349], [10.802, 11.902, 1.277], [8.8, 9.322, 13.221]], "Si": [[6.867, 5.164, 11.767], [10.399, 10.833, 12.741], [8.958, 10.902, 9.57], [9.236, 7.389, 4.614], [11.988, 4.398, 12.343], [5.953, 8.362, 3.706], [4.008, 6.436, 10.145]]}}, "structure_relaxed_by_dft": {"cubic_cell_side_angstrom": 13.413, "positions_angstrom": {"Ge": [[7.527, 1.511, 6.689], [2.224, 3.193, 3.06], [4.988, 1.338, 4.581], [0.499, 11.394, 12.696], [7.284, 1.805, 2.817], [3.568, 7.689, 6.477], [9.873, 4.453, 9.6], [0.923, 1.934, 8.267], [11.531, 0.417, 6.748], [1.703, 0.594, 11.237], [8.928, 4.058, 5.533], [2.442, 5.191, 13.147], [6.404, 13.08, 9.051], [1.262, 4.965, 9.474], [5.61, 11.457, 3.053], [0.453, 11.748, 8.116], [8.607, 3.608, 13.18], [2.35, 13.19, 1.697], [0.466, 8.042, 6.053], [1.275, 0.307, 5.292], [10.225, 8.872, 7.736], [12.527, 7.86, 3.989], [4.52, 12.101, 12.057], [8.98, 10.73, 2.096], [0.518, 5.754, 1.38]], "Se": [[12.514, 8.295, 7.994], [3.565, 12.63, 3.806], [5.359, 7.041, 11.752], [13.151, 0.181, 12.665], [4.942, 7.901, 8.389], [6.619, 3.632, 6.394], [10.34, 2.839, 11.459], [0.16, 8.076, 1.904], [0.641, 4.823, 3.569], [2.181, 11.447, 10.978], [5.824, 13.282, 6.62], [1.779, 6.13, 6.662], [8.991, 1.44, 4.788], [11.629, 5.896, 10.351], [3.721, 3.898, 1.435], [8.594, 7.521, 6.604], [9.788, 11.207, 7.506], [0.774, 1.41, 2.359], [4.841, 0.599, 10.453], [12.934, 11.934, 5.706], [0.771, 3.598, 11.854], [3.238, 2.852, 5.202], [2.376, 13.371, 7.599], [11.669, 5.148, 0.715], [7.895, 7.289, 2.961], [9.511, 8.691, 10.015], [9.839, 12.368, 11.153], [6.717, 10.823, 9.59], [8.639, 5.968, 13.029], [12.529, 0.373, 9.101], [3.616, 0.687, 13.357], [4.926, 6.792, 4.724], [10.783, 9.494, 4.274], [8.405, 0.98, 8.821], [5.121, 9.434, 1.895], [12.371, 9.731, 12.081], [7.677, 5.297, 9.43], [6.481, 10.347, 5.025], [10.519, 3.609, 7.528], [2.268, 9.622, 5.942], [9.407, 2.438, 1.575], [1.827, 7.276, 10.521], [1.533, 11.015, 1.414], [11.075, 5.974, 4.195], [13.201, 2.205, 5.959], [6.46, 3.275, 12.298], [3.744, 4.404, 9.473], [7.09, 12.852, 1.796], [10.875, 12.097, 1.272], [8.832, 9.5, 13.362]], "Si": [[6.945, 5.432, 11.593], [10.499, 10.895, 12.823], [9.009, 10.881, 9.65], [9.511, 7.605, 4.526], [12.058, 4.427, 12.054], [6.085, 8.493, 3.757], [3.9, 6.591, 9.975]]}}, "run_times": ["a learned potential's quench at 0.5 K/ps in LAMMPS, 4 melts to a run, 4 runs (400 atoms): 6,166 to 7,473 s each on 4 vCPUs (AMD EPYC).", "a learned potential's quench of 6 small cells in LAMMPS (80 atoms): 316 s on 4 vCPUs (AMD EPYC).", "r²SCAN-D3 relaxation, 6 runs (80 to 82 atoms): 162 to 381 s each on 16 vCPUs (AMD EPYC, Intel Xeon).", "r²SCAN-D3 single point, 6 runs (80 to 82 atoms): 9 to 37 s each on 16 vCPUs (AMD EPYC, Intel Xeon).", "HSE06 single point, 6 runs (80 to 82 atoms): 28 to 55 s each on 16 vCPUs (AMD EPYC)."]}